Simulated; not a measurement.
{"material": "ScGa3", "structure_type": "space group Pm-3m", "space_group": "Pm-3m (221)", "method": "Plane-wave PAW DFT, on a perfect, fully ordered crystal. r²SCAN, PBEsol and RPBE each relaxed it at 0 K within its space group, and searched its primitive cell for a lower electronic or magnetic state. Each keeps its own lattice. The main method is r²SCAN, whose lattice and moments any further method takes, with no such search. Spin–orbit coupling is left out unless it's named. The values are thermal means at 295 K over the interpolated bands' Fermi surface, of both spins. ρλ is the resistivity times the mean free path if every state has the same path, and at equal specularity and reflection a lower one usually means that walls and grain boundaries cost less. Its mean is that of the mean conductivity. The ballistic conductance is per area of the named plane. Sheets are counted in the double-zone scheme where the space group sticks bands together. These values have no lab check of their own.", "conventional_cell_by_method": {"r²SCAN": {"a_A": 4.0733}, "PBEsol": {"a_A": 4.0476}, "RPBE": {"a_A": 4.1678}}, "primitive_cell_in_r²SCAN": {"vectors_A": [[4.0733, 0.0, 0.0], [0.0, 4.0733, 0.0], [0.0, 0.0, 4.0733]], "fractional_sites": [["Sc", 0.0, 0.0, 0.0], ["Ga", 0.0, 0.5, 0.5], ["Ga", 0.5, 0.0, 0.5], ["Ga", 0.5, 0.5, 0.0]]}, "by_method": {"r²SCAN": {"rho_lambda_1e-16_ohm_m2": 9.22, "ballistic_conductance_1e15_S_m2": {"(001)": 0.818, "(110)": 0.815, "(111)": 0.796, "mean over all planes": 0.814}, "area_of_both_spins_per_A2": 33.2, "mean_speed_1e5_m_s": 9.49, "states_per_eV_and_atom": 0.43}, "PBEsol": {"rho_lambda_1e-16_ohm_m2": 9.08, "ballistic_conductance_1e15_S_m2": {"(001)": 0.828, "(110)": 0.827, "(111)": 0.807, "mean over all planes": 0.826}, "area_of_both_spins_per_A2": 33.7, "mean_speed_1e5_m_s": 9.0, "states_per_eV_and_atom": 0.451}, "RPBE": {"rho_lambda_1e-16_ohm_m2": 9.16, "ballistic_conductance_1e15_S_m2": {"(001)": 0.82, "(110)": 0.818, "(111)": 0.803, "mean over all planes": 0.819}, "area_of_both_spins_per_A2": 33.4, "mean_speed_1e5_m_s": 8.83, "states_per_eV_and_atom": 0.494}, "r²SCAN with spin–orbit coupling": {"rho_lambda_1e-16_ohm_m2": 9.25, "ballistic_conductance_1e15_S_m2": {"(001)": 0.814, "(110)": 0.811, "(111)": 0.793, "mean over all planes": 0.81}, "area_of_both_spins_per_A2": 33.0, "mean_speed_1e5_m_s": 9.47, "states_per_eV_and_atom": 0.431}, "LAK": {"rho_lambda_1e-16_ohm_m2": 9.77, "ballistic_conductance_1e15_S_m2": {"(001)": 0.773, "(110)": 0.768, "(111)": 0.75, "mean over all planes": 0.767}, "area_of_both_spins_per_A2": 31.3, "mean_speed_1e5_m_s": 9.69, "states_per_eV_and_atom": 0.406}, "TASK": {"rho_lambda_1e-16_ohm_m2": 9.44, "ballistic_conductance_1e15_S_m2": {"(001)": 0.801, "(110)": 0.795, "(111)": 0.777, "mean over all planes": 0.795}, "area_of_both_spins_per_A2": 32.4, "mean_speed_1e5_m_s": 10.1, "states_per_eV_and_atom": 0.395}, "HSE06": {"rho_lambda_1e-16_ohm_m2": 9.3, "ballistic_conductance_1e15_S_m2": {"(001)": 0.811, "(110)": 0.807, "(111)": 0.789, "mean over all planes": 0.807}, "area_of_both_spins_per_A2": 32.9, "mean_speed_1e5_m_s": 10.4, "states_per_eV_and_atom": 0.391}}, "mean_rho_lambda": {"range_across_methods_as_percent_of_their_mean": 7.4, "over_copper's_in_the_same_functional": {"r²SCAN": 1.4, "PBEsol": 1.39, "RPBE": 1.32, "r²SCAN with spin–orbit coupling": 1.41, "LAK": 1.48, "TASK": 1.44, "HSE06": 1.41}}, "sheets_in_r²SCAN_at_0_K_with_at_least_1_percent_of_the_area": [{"copies": 1, "form": "open", "percent_of_the_area": 47.0, "mean_speed_1e5_m_s": 7.86}, {"copies": 1, "form": "open", "percent_of_the_area": 30.0, "mean_speed_1e5_m_s": 7.43}, {"copies": 1, "form": "closed, around electrons", "percent_of_the_area": 23.0, "mean_speed_1e5_m_s": 14.7}], "percent_of_the_projected_states_within_0.1_eV_of_the_Fermi_level_in_r²SCAN": {"Sc s": 1, "Sc d": 33, "Ga s": 22, "Ga p": 41, "Ga d": 2}, "run_times": ["r²SCAN relaxation of the crystal, with a search for lower electronic states, in the DFT code (4 atoms): 18 s on 32 vCPUs (AMD EPYC).", "PBEsol relaxation of the crystal, with a search for lower electronic states, in the DFT code (4 atoms): 14 s on 32 vCPUs (AMD EPYC).", "RPBE relaxation of the crystal, with a search for lower electronic states, in the DFT code (4 atoms): 41 s on 32 vCPUs (Intel Xeon).", "r²SCAN Fermi surface, in the DFT code (4 atoms): 10 s on 16 vCPUs (Intel Xeon Platinum 8488C).", "PBEsol Fermi surface, in the DFT code (4 atoms): 9 s on 16 vCPUs (Intel Xeon Platinum 8488C).", "RPBE Fermi surface, in the DFT code (4 atoms): 6 s on 16 vCPUs (Intel Xeon Platinum 8488C).", "r²SCAN with spin–orbit coupling Fermi surface, in the DFT code (4 atoms): 14 s on 16 vCPUs (Intel Xeon Platinum 8488C).", "LAK Fermi surface, in the DFT code (4 atoms): 8 s on 16 vCPUs (Intel Xeon Platinum 8488C).", "TASK Fermi surface, in the DFT code (4 atoms): 9 s on 16 vCPUs (Intel Xeon Platinum 8488C).", "HSE06 Fermi surface, in the DFT code (4 atoms): 16 s on 16 vCPUs (Intel Xeon Platinum 8488C)."]}